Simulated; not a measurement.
{"formula": "Na2PbTeO6", "space_group": "Pnn2", "property": "orbital make-up of the electronic states", "method": {"name": "r²SCAN, with Löwdin's projections of the states", "program": "our DFT code", "known_error": "In our tests on 61 crystals, our DFT code and VASP agreed within 0.05 eV on a centre and 1 point on a share nine times in ten, but another choice of orbitals often changes a share by 10 to 60% of itself, and typically moves a centre by 0.1 eV, or by 0.3 for an early metal's d and 0.7 for a metal's p."}, "notes": ["Our DFT code projects the states on free atoms' orbitals, made orthogonal by Löwdin's method, and our own script averages over energy, so counts and shares are approximate.", "A shell's centre is the mean energy of the middle 80% of its filled states, over all its element's atoms, and its marks are the means around their 10% and 90% points. Its count includes its share of the bonds, so a formally empty shell has one too.", "What a shell has below the lowest energy that is counted, as in the 2s bands of N, O and F, is left out, so its count can be short.", "Energies are from the valence-band top, and states are counted down to −12 eV, or −17 for Pb 6s and Te 5s. A shell may have gaps between its marks, so its centre is a mean and needn't be a level. Weight in a distant band can pull a mark far out, and the centre too.", "The shares of the highest filled and the lowest empty state are means over any states that are degenerate with them. Those within 0.3 eV can differ, since a flatter band nearby can outweigh that state.", "The rest of the states lies in shells that aren't named, such as most elements' outer s, or in no orbital, as between the atoms. Most metals' empty p shells aren't projected on, so their neighbours' counts and shares take in part of that weight.", "These states are calculated without spin–orbit coupling, which would split Pb 6p and Te 5p.", "The remaining notes are on the crystal's structure and ground state.", "The gap in r²SCAN is typically 20 to 30% too narrow, by our tests."], "structure": {"cell": {"a": 5.479, "b": 5.527, "c": 8.688}, "sites": [["Na", "2a", 0, 0, 0], ["Na", "2b", 0, 0.5, 0.1341], ["Pb", "2a", 0, 0, 0.4166], ["Te", "2b", 0, 0.5, 0.7197], ["O", "4c", 0.1435, 0.2796, 0.5706], ["O", "4c", 0.1591, 0.3163, 0.8854], ["O", "4c", 0.2058, 0.1872, 0.2263]], "relaxed_in": "r²SCAN", "starting_structure": "a guess, made by putting other elements into another crystal's structure, and relaxing or resizing it with learned potentials"}, "values": {"filled_shells": {"Pb 6s": {"electrons_per_atom": 0.9, "centre_eV": -6.89, "lower_mark_eV": -9.3, "upper_mark_eV": -4.9}, "Pb 6p": {"electrons_per_atom": 0.9, "centre_eV": -3.35, "lower_mark_eV": -5.5, "upper_mark_eV": -1.7}, "Te 5s": {"electrons_per_atom": 0.7, "centre_eV": -9.11, "lower_mark_eV": -10.1, "upper_mark_eV": -7.6}, "Te 5p": {"electrons_per_atom": 1.3, "centre_eV": -4.73, "lower_mark_eV": -5.5, "upper_mark_eV": -3.6}, "O 2p": {"electrons_per_atom": 5.0, "centre_eV": -1.89, "lower_mark_eV": -5.2, "upper_mark_eV": -0.3}}, "shares_within_0.3_eV_of_the_valence_band_top_percent": {"O 2p": 98, "the rest": 2}, "shares_within_0.3_eV_of_the_conduction_band_bottom_percent": {"O 2p": 42, "Pb 6s": 20, "Te 5s": 6, "Pb 6p": 1, "the rest": 30}, "shares_of_the_highest_filled_state_percent": {"O 2p": 99, "the rest": 1}, "shares_of_the_lowest_empty_state_percent": {"O 2p": 39, "Pb 6s": 19, "Te 5s": 6, "the rest": 34}}, "ground_state": {"method": "r²SCAN", "program": "our DFT code", "energy_above_hull_meV_per_atom": 0, "magnetic_order": "none"}, "run_times": {"this_property": ["Our DFT code, r²SCAN single point with density of states (20 atoms, 75 k-points, 700-point k-mesh for the density of states): 36 s on 16 vCPUs (AMD EPYC)."]}}